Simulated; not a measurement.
{"formula": "Cs2AtBr7", "space_group": "I4/mmm", "property": "orbital make-up of the electronic states", "method": {"name": "r²SCAN+rVV10, with Löwdin's projections of the states", "program": "our DFT code", "known_error": "In our tests on 61 crystals, our DFT code and VASP agreed within 0.05 eV on a centre and 1 point on a share nine times in ten, but another choice of orbitals often changes a share by 10 to 60% of itself, and typically moves a centre by 0.1 eV, or by 0.3 for an early metal's d and 0.7 for a metal's p."}, "notes": ["Our DFT code projects the states on free atoms' orbitals, made orthogonal by Löwdin's method, and our own script averages over energy, so counts and shares are approximate.", "A shell's centre is the mean energy of the middle 80% of its filled states, over all its element's atoms, and its marks are the means around their 10% and 90% points. Its count includes its share of the bonds, so a formally empty shell has one too.", "Energies are from the valence-band top, and states are counted down to −17 eV. A shell may have gaps between its marks, so its centre is a mean and needn't be a level. Weight in a distant band can pull a mark far out, and the centre too.", "The shares of the highest filled and the lowest empty state are means over any states that are degenerate with them. Those within 0.3 eV can differ, since a flatter band nearby can outweigh that state.", "The rest of the states lies in shells that aren't named, such as most elements' outer s, or in no orbital, as between the atoms. Most metals' empty p shells aren't projected on, so their neighbours' counts and shares take in part of that weight.", "The empty d shell of Cs isn't projected on, so the other atoms' shares take in part of that weight.", "These states are calculated without spin–orbit coupling, which would split At 6p, Br 4p and Cs 5p.", "The remaining notes are on the crystal's structure and ground state.", "Nearly all the compounds of At from which the hull is built are copies of like elements' compounds, so a missing competing phase is likelier than usual.", "Spin–orbit coupling, left out unless a result names it, is strong in At. In our r²SCAN tests it raised four astatides' formation energies by 0.2 eV per At atom, lowered KAtF₄'s by as much, and narrowed the astatides' gaps by up to 0.9 eV.", "The gap of a halide in r²SCAN+rVV10 is typically 25 to 35% too narrow, by our tests.", "With spin–orbit coupling a gap in r²SCAN+rVV10 is usually too narrow, so it needn't be nearer the real one than the gap without."], "structure": {"cell": {"a": 8.404, "c": 11.776}, "sites": [["Cs", "4d", 0, 0.5, 0.25], ["At", "2a", 0, 0, 0], ["Br", "2b", 0, 0, 0.5], ["Br", "4e", 0, 0, 0.2823], ["Br", "8h", 0.2311, 0.2311, 0]], "relaxed_in": "r²SCAN+rVV10", "starting_structure": "a guess, made by putting other elements into another crystal's structure, with its cell estimated from like compounds, by learned potentials and a fit to DFT's volumes"}, "values": {"filled_shells": {"Cs 5p": {"electrons_per_atom": 6.0, "centre_eV": -8.01, "lower_mark_eV": -8.0, "upper_mark_eV": -8.0}, "At 6p": {"electrons_per_atom": 4.0, "centre_eV": null, "lower_mark_eV": null, "upper_mark_eV": -0.5}, "Br 4p": {"electrons_per_atom": 5.3, "centre_eV": -2.2, "lower_mark_eV": -4.6, "upper_mark_eV": -1.0}}, "shares_within_0.3_eV_of_the_valence_band_top_percent": {"Br 4p": 56, "At 6p": 40, "the rest": 4}, "shares_within_0.3_eV_of_the_conduction_band_bottom_percent": {"Br 4p": 62, "At 6p": 32, "the rest": 6}, "shares_of_the_highest_filled_state_percent": {"Br 4p": 54, "At 6p": 42, "the rest": 3}, "shares_of_the_lowest_empty_state_percent": {"Br 4p": 69, "At 6p": 24, "the rest": 7}}, "ground_state": {"method": "r²SCAN+rVV10", "program": "our DFT code", "energy_above_hull_meV_per_atom": 63, "magnetic_order": "none"}, "notes_on_the_results": {"notes": ["Part of At 6p lies far down, among the s bands, which pull its lower mark down to −8.0 eV, and can pull its centre too, which comes out at −4.00 eV, so neither is given as a value.", "The highest energy at which Cs 5p holds most of the states is −7.94 eV, and the next band begins 2.50 eV above that."]}, "run_times": {"this_property": ["Our DFT code, r²SCAN+rVV10 single point with density of states (10 atoms, 5×5×5 k-mesh, 10×10×10 k-mesh for the density of states): 28 s on 16 vCPUs (Intel Xeon)."]}}